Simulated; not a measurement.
{"formula": "Ca5Rh12Ga7", "space_group": "R-3m", "property": "orbital make-up of the electronic states", "method": {"name": "r²SCAN, with Löwdin's projections of the states", "program": "our DFT code", "known_error": "In our tests on 61 crystals, our DFT code and VASP agreed within 0.05 eV on a centre and 1 point on a share nine times in ten, but another choice of orbitals often changes a share by 10 to 60% of itself, and typically moves a centre by 0.1 eV, or by 0.3 for an early metal's d and 0.7 for a metal's p."}, "notes": ["Our DFT code projects the states on free atoms' orbitals, made orthogonal by Löwdin's method, and our own script averages over energy, so counts and shares are approximate.", "A shell's centre is the mean energy of the middle 80% of its filled states, over all its element's atoms, and its marks are the means around their 10% and 90% points. Its count includes its share of the bonds, so a formally empty shell has one too.", "Energies are from the Fermi level, and states are counted down to −12 eV, or −17 for Ga 4s and Ga 4p. A shell may have gaps between its marks, so its centre is a mean and needn't be a level. Weight in a distant band can pull a mark far out, and the centre too.", "Densities of states are of both spins, and are converged to about 5%, except beside narrow peaks and in dips. Those at the Fermi level are averaged over about 0.1 eV, so beside a steep edge they take in its tail.", "The rest of the states lies in shells that aren't named, such as most elements' outer s, or in no orbital, as between the atoms. Most metals' empty p shells aren't projected on, so their neighbours' counts and shares take in part of that weight.", "The empty d shell of Ca is projected on for the shares, and not for the counts.", "The d shell of Ca is wide enough to take in part of the neighbours' states, so its weight at the Fermi level can be too high."], "values": {"filled_shells": {"Rh 4d": {"electrons_per_atom": 8.5, "centre_eV": -2.09, "lower_mark_eV": -4.0, "upper_mark_eV": -0.6}, "Ga 4s": {"electrons_per_atom": 1.2, "centre_eV": -6.84, "lower_mark_eV": -8.4, "upper_mark_eV": -2.4}, "Ga 4p": {"electrons_per_atom": 2.1, "centre_eV": -3.17, "lower_mark_eV": -5.6, "upper_mark_eV": -0.9}}, "states_at_the_fermi_level_per_eV_per_atom": 0.55, "mean_states_per_eV_per_atom_in_ranges_from_the_fermi_level": {"−1.5 to 0 eV": 1.17, "−0.3 to 0 eV": 0.55, "0 to 0.3 eV": 0.45, "0 to 1.5 eV": 0.37}, "shares_at_the_fermi_level_percent": {"Rh 4d": 62, "Ga 4p": 18, "Ca 3d": 7, "Ga 4s": 3, "the rest": 9}, "states_at_the_fermi_level_per_eV_per_atom_of_its_element": {"Ca 3d": 0.2, "Rh 4d": 0.69, "Ga 4s": 0.064, "Ga 4p": 0.34}}, "structure": {"cell": {"a": 5.57, "c": 46.109}, "sites": [["Ca", "3a", 0, 0, 0], ["Ca", "6c", 0, 0, 0.0768], ["Ca", "6c", 0, 0, 0.151], ["Rh", "18h", 0.1647, 0.8353, 0.2092], ["Rh", "18h", 0.1658, 0.8342, 0.3747], ["Ga", "3b", 0, 0, 0.5], ["Ga", "6c", 0, 0, 0.2505], ["Ga", "6c", 0, 0, 0.3332], ["Ga", "6c", 0, 0, 0.4169]], "relaxed_in": "r²SCAN", "starting_structure": "a guess, made by putting other elements into another crystal's structure, and relaxing or resizing it with learned potentials"}, "ground_state": {"method": "r²SCAN", "program": "our DFT code", "energy_above_hull_meV_per_atom": 0, "magnetic_order": "none"}, "notes_on_the_results": {"notes": ["Within 1.5 eV of the Fermi level the density of states, per eV and atom and averaged over about 0.1 eV, is highest (1.75) at −0.80 eV. Within 1.5 eV of the Fermi level it is lowest (0.27) at +1.15 eV."]}, "run_times": {"this_property": ["Our DFT code, r²SCAN single point with density of states, 2 runs (24 atoms, 8×8×8 k-mesh, 14×14×14 k-mesh for the density of states): 4.5 to 5.1 min each on 16 vCPUs (Intel Xeon).", "Of these, the runs added for the analysis of the shells (methods run: r²SCAN) used 73 vCPU-minutes.", "Of these, the runs added for the analysis of the Fermi level (methods run: r²SCAN) used 82 vCPU-minutes.", "A calculation may also rest on runs that weren't added for it."]}}